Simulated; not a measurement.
{"formula": "BaTi2F10", "space_group": "C2/c", "property": "Bader charges", "method": {"name": "r²SCAN, with Bader's analysis of the density", "program": "our DFT code", "known_error": "In our tests on over 100 crystals, our DFT code's and VASP's mean charges of an element differed by 0.01 e in the median, and by about 0.3 e at most, in perchlorates, where our DFT code's match a calculation with all the electrons."}, "notes": ["Sites are numbered by element in the order of the structure's list, and are given only where an element's atoms differ by 0.05 e or more.", "A Bader charge is not an oxidation state: in a salt it's usually smaller, and in an alloy it also counts how the atoms share the space.", "Our own script averages the atoms' charges, and gives any maximum of the density on a bond between two like atoms of a non-metal or metalloid to those atoms.", "The remaining notes are on the crystal's structure and ground state.", "The gap of a halide in r²SCAN is typically 25 to 35% too narrow, by our tests."], "structure": {"cell": {"a": 6.016, "b": 14.763, "c": 8.387, "beta": 107.08}, "sites": [["Ba", "4e", 0, 0.0763, 0.25], ["Ti", "8f", 0.1936, 0.343, 0.1061], ["F", "4e", 0, 0.294, 0.25], ["F", "4e", 0, 0.8026, 0.25], ["F", "8f", 0.0814, 0.3607, 0.552], ["F", "8f", 0.1621, 0.208, 0.0757], ["F", "8f", 0.1835, 0.059, 0.9854], ["F", "8f", 0.2258, 0.4294, 0.2674]], "relaxed_in": "r²SCAN", "starting_structure": "a guess, made by putting other elements into another crystal's structure, and relaxing or resizing it with learned potentials"}, "values": {"mean_charges_e": {"Ba": 1.8, "Ti": 2.54, "F": -0.69}, "charges_of_unlike_sites_e": {"F1": -0.71, "F2": -0.71, "F3": -0.66, "F4": -0.72, "F5": -0.7, "F6": -0.65}, "mean_basin_volumes_Å3": {"Ba": 23.8, "Ti": 6.5, "F": 13.9}}, "ground_state": {"method": "r²SCAN", "program": "our DFT code", "energy_above_hull_meV_per_atom": 32, "magnetic_order": "none"}, "run_times": {"this_property": ["Our DFT code, r²SCAN single point with Bader charges (26 atoms, 120 k-points): 15 s on 16 vCPUs (AMD EPYC)."]}}